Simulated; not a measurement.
{"series": "Thermal ALD from Ti(N(CH3)2)4 and Al(CH3CH(CH2)CH3)3", "what_changes": "the film or its face", "about": "These values are gathered from the members' own records, and the series may have further members that aren't given here. A pair of members is compared in the methods that have both. The methods disagree on it if two put it in opposite orders, each by more than any stated margin, and it's otherwise too close to tell if one is within that margin. Signs are counted likewise. A percentage is null where the mean size is within the margin. Agreement between methods doesn't show that they're right.", "quantities": [{"quantity": "the lowest temperature at which one dose of the precursor by itself leaves a C atom a nm² in broken ligands, in K", "methods_and_checks": ["Our own mean-field simulations of thermal ALD on one face of the film, every 25 °C from 50 to 650 °C, with rate constants from plane-wave DFT: rev-vdW-DF2's structures and vibrations, and each functional's single points. Doses are 10 Pa of the precursor for 2 s and 100 Pa of each co-reactant for 10 s. optB88-vdW is close kin to rev-vdW-DF2, and RPBE has no dispersion, which can give a molecule a false barrier to landing. The model has only the film's own surface and buries free carbon only where a quantity says so, so it can miss the decomposition that ends a real window. It assumes that by-products never return, so that an uphill cycle can run, that a dose of Si or B limits itself, and that just one layer of a compound film can react in a cycle, and mixes freely. It also assumes that H and a co-reactant's own species don't crowd the precursor's, though in DFT's layers they do. Many windows rest on that, so a note gives rev-vdW-DF2's value with shared crowding where it differs. Each cycle has its own list of steps, whose choice can change a carbon-bearing precursor's growth hundreds of times, and decide whether there is any. A full layer can jam, since a step's products need their whole size in it, which can give a false lack of growth. Growth can be very sensitive to those sizes: making one residue 7% smaller cut one cycle's a hundredfold, and giving fragments that differ only in H their own sizes, in place of one, moved some onsets by over 200 K, in several functionals alike. Growth counts as the film's where it's near its composition, the precursor doesn't go on depositing with its residues, and no one foreign solid stays favoured, with over one atom a nm² of its foreign elements on the face, through all the doses (in unlimited growth, the precursor's) of the last cycle, or of most of the last ones where they swing. One usually is after some dose, so a real film may be impure. Growth doesn't count as self-limited where a longer dose of the precursor, or of a co-reactant with Al or Zn, was found to raise the deposit steeply, to several layers. All four functionals put every checked deposition from a halide, a carbonyl or RuO4 too far uphill, by about half of its enthalpy's mean size, so a lack of growth, or etching, may be false even where they agree. This model missed our pass mark against published processes (70% of each outcome right, and temperatures within 50 K, better than guessing their median and 75% in order). So did an earlier version, whose cases guided its changes. It ran at its own doses, on flat faces, and is fitted to no case, but wasn't built blind to any. Growth counted, self-limited or not, at any temperature that the paper tried, unless one foreign solid stayed favoured. The figures are rev-vdW-DF2's. Its new cases are too few for a pass. Of 6 processes that grew the metal, it grew it in 3, but all of those are just old cases with one more dose. In 6 that grew an oxide or a nitride, it grew no metal, but nothing else either. For 7 precursors, its temperatures of decomposition were a mean 219 K from the published ones (42% of the absolute temperature; +162 K with its sign), or 120 K (23%; +40 K) if their carbon can become graphite, against 85 K for guessing their median. Many of the published ones are only upper bounds, and one is disputed. On the old cases, which are no test of the changes, it grew the metal in 19 of the 24 that did (RPBE in 4, and rev-vdW-DF2 in 2 if every adsorbate crowds every other), and wrongly in 3 of the 11 that didn't. It was off by 78 K (16%; +58 K) in 18 lowest reported temperatures of growth, against 47 K for guessing, and by 267 K (50%; +255 K) in 8 of decomposition, or 126 K (24%; +37 K) with graphite, against 86 K. Temperatures outside 50 to 650 °C count as those ends, and without graphite 9 of the 15 precursors didn't decompose below 650 °C. Most of the processes that grew the metal burn the ligands of Ru, Rh or Ir, and none confirms the model's growth from a chloride, or of a silicide or an aluminide. The model also missed our pass mark on published processes for Co, Cu, Ni, Pt, W and four nitrides, with no silicide or aluminide among them. They were listed beforehand, but the model was then changed after runs on closely related cycles, and a few weren't calculated. In rev-vdW-DF2 it grew the metal in 13 of 15 that did (7 if every adsorbate crowds every other, and 4 in RPBE), though two of those were only a Cu precursor's own decomposition. The count stayed at 13 until more of nitrogen's steps were added, which made it 14, but that came after these results had been seen, so the gain is no test. It grew the metal in just 2 of 12 more that had been set aside as poorer tests. It grew a conducting nitride in 2 of 10 that did, and only from 450 °C. Of 28 that gave an oxide, another nitride or nothing, it wrongly grew the conductor in 11 (4 with that crowding), and nothing in 14. With O₂ or O₃ as the only co-reactant, all 12 processes of Co, Cu, Ni and W really gave oxides, but it gave the metal in 7. It was off by a mean 122 K (23% of the absolute temperature; +89 K with its sign) in 11 lowest reported temperatures of growth, most of all on the nitrides, against 79 K for guessing their median. In 11 temperatures of decomposition, many only bounds and none on Cu or Ni, it was off by 264 K (51%; +264 K), or 135 K (26%; +84 K) with graphite, against 66 K. Those figures count as 650 °C the 2 that didn't grow below that, and the 7 that didn't decompose (1 with graphite)."], "members": [{"member": "Al₃Ti(110)", "note": "None up to 923 K in RPBE. The precursor's carbon has no sink in the model's main runs, so any that stays shuts the face, and limits the growth by assumption. A lack of deposition by the precursor alone, or a window's upper end, is therefore no sign that it's stable. In the other limit, if its carbon can also become graphite with no barrier, which may be too easy, the precursor alone first goes on depositing at 625 °C in rev-vdW-DF2. Only bare C atoms and chains become graphite, so any other fragments can jam the face, and delay that by over 100 K. Near or below the simulated amounts of C* and N*, DFT's layers rebuild the face or react, so their saturation is unsure, and a real face may go on reacting.", "rev-vdW-DF2": 373.0, "r²SCAN+rVV10": 398.0, "optB88-vdW": 373.0}, {"member": "γ-TiAl(110)", "note": "None up to 923 K in RPBE. The precursor's carbon has no sink in the model's main runs, so any that stays shuts the face, and limits the growth by assumption. A lack of deposition by the precursor alone, or a window's upper end, is therefore no sign that it's stable. In the other limit, if its carbon can also become graphite with no barrier, which may be too easy, the precursor alone still stops up to 650 °C in rev-vdW-DF2. Other residues, or fragments that don't reach bare C, can still shut the face, so that is no sign of stability either. Near or below the simulated amounts of C*, DFT's layers rebuild the face or react, so their saturation is unsure, and a real face may go on reacting.", "rev-vdW-DF2": 373.0, "r²SCAN+rVV10": 398.0, "optB88-vdW": 373.0}], "agreement": {"margin": 25.0, "all methods": {"on_each_member's_sign": {"agree": 2, "disagree": 0}, "on_each_pair's_order": {"agree": 0, "disagree": 0, "too_close_to_tell": 1}}, "r²SCAN+rVV10 against rev-vdW-DF2": {"on_each_member's_sign": {"agree": 2, "disagree": 0}, "on_each_pair's_order": {"agree": 0, "disagree": 0, "too_close_to_tell": 1}, "mean_difference": 25.0, "mean_absolute_difference_as_percent_of_the_mean_size": 6.7, "mean_absolute_difference_in_changes_between_members_as_percent_of_their_mean_size": null}, "optB88-vdW against rev-vdW-DF2": {"on_each_member's_sign": {"agree": 2, "disagree": 0}, "on_each_pair's_order": {"agree": 0, "disagree": 0, "too_close_to_tell": 1}, "mean_difference": 0.0, "mean_absolute_difference_as_percent_of_the_mean_size": 0.0, "mean_absolute_difference_in_changes_between_members_as_percent_of_their_mean_size": null}}}, {"quantity": "the width of the film's window of self-limited growth up to 400 °C, in K (25 for each temperature in it)", "methods_and_checks": ["Our own mean-field simulations of thermal ALD on one face of the film, every 25 °C from 50 to 650 °C, with rate constants from plane-wave DFT: rev-vdW-DF2's structures and vibrations, and each functional's single points. Doses are 10 Pa of the precursor for 2 s and 100 Pa of each co-reactant for 10 s. optB88-vdW is close kin to rev-vdW-DF2, and RPBE has no dispersion, which can give a molecule a false barrier to landing. The model has only the film's own surface and buries free carbon only where a quantity says so, so it can miss the decomposition that ends a real window. It assumes that by-products never return, so that an uphill cycle can run, that a dose of Si or B limits itself, and that just one layer of a compound film can react in a cycle, and mixes freely. It also assumes that H and a co-reactant's own species don't crowd the precursor's, though in DFT's layers they do. Many windows rest on that, so a note gives rev-vdW-DF2's value with shared crowding where it differs. Each cycle has its own list of steps, whose choice can change a carbon-bearing precursor's growth hundreds of times, and decide whether there is any. A full layer can jam, since a step's products need their whole size in it, which can give a false lack of growth. Growth can be very sensitive to those sizes: making one residue 7% smaller cut one cycle's a hundredfold, and giving fragments that differ only in H their own sizes, in place of one, moved some onsets by over 200 K, in several functionals alike. Growth counts as the film's where it's near its composition, the precursor doesn't go on depositing with its residues, and no one foreign solid stays favoured, with over one atom a nm² of its foreign elements on the face, through all the doses (in unlimited growth, the precursor's) of the last cycle, or of most of the last ones where they swing. One usually is after some dose, so a real film may be impure. Growth doesn't count as self-limited where a longer dose of the precursor, or of a co-reactant with Al or Zn, was found to raise the deposit steeply, to several layers. All four functionals put every checked deposition from a halide, a carbonyl or RuO4 too far uphill, by about half of its enthalpy's mean size, so a lack of growth, or etching, may be false even where they agree. This model missed our pass mark against published processes (70% of each outcome right, and temperatures within 50 K, better than guessing their median and 75% in order). So did an earlier version, whose cases guided its changes. It ran at its own doses, on flat faces, and is fitted to no case, but wasn't built blind to any. Growth counted, self-limited or not, at any temperature that the paper tried, unless one foreign solid stayed favoured. The figures are rev-vdW-DF2's. Its new cases are too few for a pass. Of 6 processes that grew the metal, it grew it in 3, but all of those are just old cases with one more dose. In 6 that grew an oxide or a nitride, it grew no metal, but nothing else either. For 7 precursors, its temperatures of decomposition were a mean 219 K from the published ones (42% of the absolute temperature; +162 K with its sign), or 120 K (23%; +40 K) if their carbon can become graphite, against 85 K for guessing their median. Many of the published ones are only upper bounds, and one is disputed. On the old cases, which are no test of the changes, it grew the metal in 19 of the 24 that did (RPBE in 4, and rev-vdW-DF2 in 2 if every adsorbate crowds every other), and wrongly in 3 of the 11 that didn't. It was off by 78 K (16%; +58 K) in 18 lowest reported temperatures of growth, against 47 K for guessing, and by 267 K (50%; +255 K) in 8 of decomposition, or 126 K (24%; +37 K) with graphite, against 86 K. Temperatures outside 50 to 650 °C count as those ends, and without graphite 9 of the 15 precursors didn't decompose below 650 °C. Most of the processes that grew the metal burn the ligands of Ru, Rh or Ir, and none confirms the model's growth from a chloride, or of a silicide or an aluminide. The model also missed our pass mark on published processes for Co, Cu, Ni, Pt, W and four nitrides, with no silicide or aluminide among them. They were listed beforehand, but the model was then changed after runs on closely related cycles, and a few weren't calculated. In rev-vdW-DF2 it grew the metal in 13 of 15 that did (7 if every adsorbate crowds every other, and 4 in RPBE), though two of those were only a Cu precursor's own decomposition. The count stayed at 13 until more of nitrogen's steps were added, which made it 14, but that came after these results had been seen, so the gain is no test. It grew the metal in just 2 of 12 more that had been set aside as poorer tests. It grew a conducting nitride in 2 of 10 that did, and only from 450 °C. Of 28 that gave an oxide, another nitride or nothing, it wrongly grew the conductor in 11 (4 with that crowding), and nothing in 14. With O₂ or O₃ as the only co-reactant, all 12 processes of Co, Cu, Ni and W really gave oxides, but it gave the metal in 7. It was off by a mean 122 K (23% of the absolute temperature; +89 K with its sign) in 11 lowest reported temperatures of growth, most of all on the nitrides, against 79 K for guessing their median. In 11 temperatures of decomposition, many only bounds and none on Cu or Ni, it was off by 264 K (51%; +264 K), or 135 K (26%; +84 K) with graphite, against 66 K. Those figures count as 650 °C the 2 that didn't grow below that, and the 7 that didn't decompose (1 with graphite)."], "members": [{"member": "Al₃Ti(110)", "note": "The precursor's carbon has no sink in the model's main runs, so any that stays shuts the face, and limits the growth by assumption. A lack of deposition by the precursor alone, or a window's upper end, is therefore no sign that it's stable. In the other limit, if its carbon can also become graphite with no barrier, which may be too easy, the precursor alone first goes on depositing at 625 °C in rev-vdW-DF2. Only bare C atoms and chains become graphite, so any other fragments can jam the face, and delay that by over 100 K. Near or below the simulated amounts of C* and N*, DFT's layers rebuild the face or react, so their saturation is unsure, and a real face may go on reacting.", "rev-vdW-DF2": 0.0, "r²SCAN+rVV10": 0.0, "optB88-vdW": 0.0, "RPBE": 0.0}, {"member": "γ-TiAl(110)", "note": "The precursor's carbon has no sink in the model's main runs, so any that stays shuts the face, and limits the growth by assumption. A lack of deposition by the precursor alone, or a window's upper end, is therefore no sign that it's stable. In the other limit, if its carbon can also become graphite with no barrier, which may be too easy, the precursor alone still stops up to 650 °C in rev-vdW-DF2. Other residues, or fragments that don't reach bare C, can still shut the face, so that is no sign of stability either. Near or below the simulated amounts of C*, DFT's layers rebuild the face or react, so their saturation is unsure, and a real face may go on reacting.", "rev-vdW-DF2": 0.0, "r²SCAN+rVV10": 0.0, "optB88-vdW": 0.0, "RPBE": 0.0}], "agreement": {"margin": 25.0, "all methods but RPBE": {"on_each_member's_sign": {"agree": 0, "disagree": 0, "too_close_to_tell": 2}, "on_each_pair's_order": {"agree": 0, "disagree": 0, "too_close_to_tell": 1}}, "all methods": {"on_each_member's_sign": {"agree": 0, "disagree": 0, "too_close_to_tell": 2}, "on_each_pair's_order": {"agree": 0, "disagree": 0, "too_close_to_tell": 1}}, "r²SCAN+rVV10 against rev-vdW-DF2": {"on_each_member's_sign": {"agree": 0, "disagree": 0, "too_close_to_tell": 2}, "on_each_pair's_order": {"agree": 0, "disagree": 0, "too_close_to_tell": 1}, "mean_difference": 0.0, "mean_absolute_difference_as_percent_of_the_mean_size": null, "mean_absolute_difference_in_changes_between_members_as_percent_of_their_mean_size": null}, "optB88-vdW against rev-vdW-DF2": {"on_each_member's_sign": {"agree": 0, "disagree": 0, "too_close_to_tell": 2}, "on_each_pair's_order": {"agree": 0, "disagree": 0, "too_close_to_tell": 1}, "mean_difference": 0.0, "mean_absolute_difference_as_percent_of_the_mean_size": null, "mean_absolute_difference_in_changes_between_members_as_percent_of_their_mean_size": null}, "RPBE against rev-vdW-DF2": {"on_each_member's_sign": {"agree": 0, "disagree": 0, "too_close_to_tell": 2}, "on_each_pair's_order": {"agree": 0, "disagree": 0, "too_close_to_tell": 1}, "mean_difference": 0.0, "mean_absolute_difference_as_percent_of_the_mean_size": null, "mean_absolute_difference_in_changes_between_members_as_percent_of_their_mean_size": null}}}]}